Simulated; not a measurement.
{"series": "Adsorption of compounds of Al on AlN(0001), with NH₂ on three in four of the top Al atoms and NH₃ on the rest", "what_changes": "the ligands", "about": "These values are gathered from the members' own records, and the series may have further members that aren't given here. A pair of members is compared in the methods that have both. The methods disagree on it if two put it in opposite orders, each by more than any stated margin, and it's otherwise too close to tell if one is within that margin. Signs are counted likewise. A percentage is null where the mean size is within the margin. Agreement between methods doesn't show that they're right.", "quantities": [{"quantity": "adsorption energy, in eV", "methods_and_checks": ["Plane-wave PAW DFT, with one adsorbate in a periodic slab's cell. A learned potential proposed the poses, r²SCAN+rVV10 relaxed the best, and the other functionals took its lowest structure, which they relaxed again on metals and left as it was elsewhere, so another form may be lower in them. Each value is for the lowest structure found in which the adsorbate stays whole, counted from the clean slab and the free adsorbate, and is negative for binding. A member that reacted in every start, or in effect in its lowest structure, is missing. Reactions weren't searched for and no barrier was calculated, so a member with no remark on a lower product may be only metastable too. Members can also differ in their cell, as each one's coverage shows, and unlike surfaces in their slab's thickness and in how fully they're ended."], "members": [{"member": "AlCl3", "note": "1.0 per nm²; Al bonded to the surface's N at 2.05 Å, hydrogen-bonded; counted from the monomer, though its vapour can be largely dimers; its class is unchecked against measurements", "r²SCAN+rVV10": -2.52, "rev-vdW-DF2": -2.22, "RPBE-D3": -2.19, "HSE06-D3": -2.76, "ωB97M-V": -2.52}, {"member": "AlMe2Cl", "note": "1.0 per nm²; Al bonded to the surface's N at 2.03 Å, hydrogen-bonded; counted from the monomer, though its vapour can be largely dimers; its class is unchecked against measurements", "r²SCAN+rVV10": -1.41, "rev-vdW-DF2": -1.18, "RPBE-D3": -1.31, "HSE06-D3": -1.47, "ωB97M-V": -1.42}, {"member": "AlMe3", "note": "1.0 per nm²; Al bonded to the surface's N at 2.09 Å; counted from the monomer, though its vapour can be largely dimers; its class is unchecked against measurements", "r²SCAN+rVV10": -1.17, "rev-vdW-DF2": -0.94, "RPBE-D3": -1.02, "HSE06-D3": -1.2, "ωB97M-V": -1.17}, {"member": "AlMe2(OiPr)", "note": "1.0 per nm²; Al bonded to the surface's N at 2.00 Å, hydrogen-bonded; counted from the monomer, though its vapour can be largely dimers; its class is unchecked against measurements", "r²SCAN+rVV10": -1.54, "rev-vdW-DF2": -1.3, "RPBE-D3": -1.32, "HSE06-D3": -1.61, "ωB97M-V": -1.53}, {"member": "AlEt3", "note": "1.0 per nm²; Al bonded to the surface's N at 2.11 Å; counted from the monomer, though its vapour can be largely dimers; its class is unchecked against measurements", "r²SCAN+rVV10": -1.26, "rev-vdW-DF2": -1.04, "RPBE-D3": -1.15, "HSE06-D3": -1.3, "ωB97M-V": -1.32}], "agreement": {"margin": 0.05, "all methods": {"on_each_member's_sign": {"agree": 5, "disagree": 0}, "on_each_pair's_order": {"agree": 9, "disagree": 0, "too_close_to_tell": 1}}, "rev-vdW-DF2 against r²SCAN+rVV10": {"on_each_member's_sign": {"agree": 5, "disagree": 0}, "on_each_pair's_order": {"agree": 10, "disagree": 0}, "mean_difference": 0.244, "mean_absolute_difference_as_percent_of_the_mean_size": 15.4, "mean_absolute_difference_in_changes_between_members_as_percent_of_their_mean_size": 5.7}, "RPBE-D3 against r²SCAN+rVV10": {"on_each_member's_sign": {"agree": 5, "disagree": 0}, "on_each_pair's_order": {"agree": 9, "disagree": 0, "too_close_to_tell": 1}, "mean_difference": 0.182, "mean_absolute_difference_as_percent_of_the_mean_size": 11.5, "mean_absolute_difference_in_changes_between_members_as_percent_of_their_mean_size": 19.1}, "HSE06-D3 against r²SCAN+rVV10": {"on_each_member's_sign": {"agree": 5, "disagree": 0}, "on_each_pair's_order": {"agree": 10, "disagree": 0}, "mean_difference": -0.088, "mean_absolute_difference_as_percent_of_the_mean_size": 5.6, "mean_absolute_difference_in_changes_between_members_as_percent_of_their_mean_size": 15.1}, "ωB97M-V against r²SCAN+rVV10": {"on_each_member's_sign": {"agree": 5, "disagree": 0}, "on_each_pair's_order": {"agree": 10, "disagree": 0}, "mean_difference": -0.012, "mean_absolute_difference_as_percent_of_the_mean_size": 1.0, "mean_absolute_difference_in_changes_between_members_as_percent_of_their_mean_size": 5.0}}}]}